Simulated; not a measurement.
{"formula": "Y4HfPd15", "space_group": "P4/mmm", "property": "Bader charges", "method": {"name": "r²SCAN, with Bader's analysis of the density", "program": "our DFT code", "known_error": "In our tests on over 100 crystals, our DFT code's and VASP's mean charges of an element differed by 0.01 e in the median, and by about 0.3 e at most, in perchlorates, where our DFT code's match a calculation with all the electrons."}, "notes": ["Sites are numbered by element in the order of the structure's list, and are given only where an element's atoms differ by 0.05 e or more.", "A Bader charge is not an oxidation state: in a salt it's usually smaller, and in an alloy it also counts how the atoms share the space.", "Our own script averages the atoms' charges, and gives any maximum of the density on a bond between two like atoms of a non-metal or metalloid to those atoms.", "Electrons between the atoms, as in an electride, count as an atom's unless the density has a maximum there.", "The values leave out spin–orbit coupling."], "structure": {"cell": {"a": 4.07, "c": 20.369}, "sites": [["Y", "2g", 0, 0, 0.1977], ["Y", "2g", 0, 0, 0.3989], ["Hf", "1a", 0, 0, 0], ["Pd", "1c", 0.5, 0.5, 0], ["Pd", "2e", 0, 0.5, 0.5], ["Pd", "2h", 0.5, 0.5, 0.1956], ["Pd", "2h", 0.5, 0.5, 0.3987], ["Pd", "4i", 0, 0.5, 0.0935], ["Pd", "4i", 0, 0.5, 0.2974]], "relaxed_in": "r²SCAN", "starting_structure": "a guess, made by putting other elements into another crystal's structure, and relaxing or resizing it with learned potentials"}, "values": {"mean_charges_e": {"Y": 1.73, "Hf": 1.85, "Pd": -0.58}, "charges_of_unlike_sites_e": {"Pd1": -0.52, "Pd2": -0.57, "Pd3": -0.61, "Pd4": -0.59, "Pd5": -0.59, "Pd6": -0.58}, "mean_basin_volumes_Å3": {"Y": 13.2, "Hf": 12.5, "Pd": 18.2}}, "ground_state": {"method": "r²SCAN", "program": "our DFT code", "energy_above_hull_meV_per_atom": 0, "magnetic_order": "none"}, "run_times": {"this_property": ["Our DFT code, r²SCAN single point with Bader charges (20 atoms, 676 k-points): 42 s on 16 vCPUs (Intel Xeon)."]}}